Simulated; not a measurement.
{"series": "Ordered monolayers: R = 1H,1H,2H,2H-perfluorodecyl; bare monoclinic HfO₂(001); 1.90 molecules per nm²", "what_changes": "the head", "about": "These values are gathered from the members' own records, and the series may have further members that aren't given here. A pair of members is compared in the methods that have both. The methods disagree on it if two put it in opposite orders, each by more than any stated margin, and it's otherwise too close to tell if one is within that margin. Signs are counted likewise. A percentage is null where the mean size is within the margin. Agreement between methods doesn't show that they're right.", "quantities": [{"quantity": "the energy of the equation, per molecule, in eV", "methods_and_checks": ["Plane-wave PAW DFT in VASP 6.6.1, at 0 K with no vibrations. rev-vdW-DF2 relaxed the structures, and r²SCAN+rVV10, optB88-vdW and BEEF-vdW are single points on those. These calculations missed our marks against measured monolayers, as their changes of work function are off by 69 to 87%, mostly too negative, and their energies are unchecked. A second, harder search of 55 random layers found a packing over 0.1 eV lower for 3 of them, by up to 0.3 eV (16%). It moved their changes of work function, which depend strongly on the packing, by about 0.14 eV (12%) on average, and by up to 1.6 eV."], "members": [{"member": "R–COOH → RCOO* + H*", "note": "One of the face's O has moved by 1.9 Å under the layer, and the values include that change of the face.", "rev-vdW-DF2": -3.34, "r²SCAN+rVV10": -3.75, "optB88-vdW": -3.92, "BEEF-vdW": -3.12}, {"member": "R–NH₂ → RNH₂*", "rev-vdW-DF2": -2.03, "r²SCAN+rVV10": -2.28, "optB88-vdW": -2.6, "BEEF-vdW": -1.92}, {"member": "R–OH → RO* + H*", "rev-vdW-DF2": -3.02, "r²SCAN+rVV10": -3.39, "optB88-vdW": -3.57, "BEEF-vdW": -2.84}, {"member": "R–PO(OH)₂ → RPO₃H* + H*", "note": "Protons moved as it relaxed. In each cell the molecules have given 2 to the face, where by the equation they give 1. The values are of the relaxed structure. One of the face's O has moved by 1.8 Å under the layer, and the values include that change of the face.", "rev-vdW-DF2": -4.81, "r²SCAN+rVV10": -5.45, "optB88-vdW": -5.37, "BEEF-vdW": -4.12}, {"member": "R–SH → RS* + H*", "rev-vdW-DF2": -2.27, "r²SCAN+rVV10": -2.63, "optB88-vdW": -2.79, "BEEF-vdW": -2.01}, {"member": "R–SO₃H → RSO₃* + H*", "note": "One of the face's O has moved by 1.8 Å under the layer, and the values include that change of the face.", "rev-vdW-DF2": -3.67, "r²SCAN+rVV10": -4.15, "optB88-vdW": -4.3, "BEEF-vdW": -3.4}], "agreement": {"margin": 0.1, "all methods": {"on_each_member's_sign": {"agree": 6, "disagree": 0}, "on_each_pair's_order": {"agree": 14, "disagree": 0, "too_close_to_tell": 1}}, "r²SCAN+rVV10 against rev-vdW-DF2": {"on_each_member's_sign": {"agree": 6, "disagree": 0}, "on_each_pair's_order": {"agree": 15, "disagree": 0}, "mean_difference": -0.418, "mean_absolute_difference_as_percent_of_the_mean_size": 13.1, "mean_absolute_difference_in_changes_between_members_as_percent_of_their_mean_size": 12.8}, "optB88-vdW against rev-vdW-DF2": {"on_each_member's_sign": {"agree": 6, "disagree": 0}, "on_each_pair's_order": {"agree": 15, "disagree": 0}, "mean_difference": -0.568, "mean_absolute_difference_as_percent_of_the_mean_size": 17.8, "mean_absolute_difference_in_changes_between_members_as_percent_of_their_mean_size": 3.5}, "BEEF-vdW against rev-vdW-DF2": {"on_each_member's_sign": {"agree": 6, "disagree": 0}, "on_each_pair's_order": {"agree": 14, "disagree": 0, "too_close_to_tell": 1}, "mean_difference": 0.288, "mean_absolute_difference_as_percent_of_the_mean_size": 9.0, "mean_absolute_difference_in_changes_between_members_as_percent_of_their_mean_size": 17.4}}}, {"quantity": "the change of work function, in eV", "methods_and_checks": ["Plane-wave PAW DFT in VASP 6.6.1, at 0 K with no vibrations. rev-vdW-DF2 relaxed the structures, and r²SCAN+rVV10, optB88-vdW and BEEF-vdW are single points on those. These calculations missed our marks against measured monolayers, as their changes of work function are off by 69 to 87%, mostly too negative, and their energies are unchecked. A second, harder search of 55 random layers found a packing over 0.1 eV lower for 3 of them, by up to 0.3 eV (16%). It moved their changes of work function, which depend strongly on the packing, by about 0.14 eV (12%) on average, and by up to 1.6 eV."], "members": [{"member": "R–COOH → RCOO* + H*", "note": "One of the face's O has moved by 1.9 Å under the layer, and the values include that change of the face.", "rev-vdW-DF2": -0.57, "r²SCAN+rVV10": -0.58, "optB88-vdW": -0.57, "BEEF-vdW": -0.53}, {"member": "R–NH₂ → RNH₂*", "rev-vdW-DF2": -0.96, "r²SCAN+rVV10": -0.99, "optB88-vdW": -0.97, "BEEF-vdW": -0.97}, {"member": "R–OH → RO* + H*", "rev-vdW-DF2": -0.61, "r²SCAN+rVV10": -0.58, "optB88-vdW": -0.61, "BEEF-vdW": -0.57}, {"member": "R–PO(OH)₂ → RPO₃H* + H*", "note": "Protons moved as it relaxed. In each cell the molecules have given 2 to the face, where by the equation they give 1. The values are of the relaxed structure. One of the face's O has moved by 1.8 Å under the layer, and the values include that change of the face.", "rev-vdW-DF2": -0.82, "r²SCAN+rVV10": -0.82, "optB88-vdW": -0.81, "BEEF-vdW": -0.76}, {"member": "R–SH → RS* + H*", "rev-vdW-DF2": -0.61, "r²SCAN+rVV10": -0.6, "optB88-vdW": -0.61, "BEEF-vdW": -0.58}, {"member": "R–SO₃H → RSO₃* + H*", "note": "One of the face's O has moved by 1.8 Å under the layer, and the values include that change of the face.", "rev-vdW-DF2": -0.64, "r²SCAN+rVV10": -0.62, "optB88-vdW": -0.64, "BEEF-vdW": -0.59}], "agreement": {"margin": 0.3, "all methods": {"on_each_member's_sign": {"agree": 6, "disagree": 0}, "on_each_pair's_order": {"agree": 4, "disagree": 0, "too_close_to_tell": 11}}, "r²SCAN+rVV10 against rev-vdW-DF2": {"on_each_member's_sign": {"agree": 6, "disagree": 0}, "on_each_pair's_order": {"agree": 4, "disagree": 0, "too_close_to_tell": 11}, "mean_difference": 0.00333, "mean_absolute_difference_as_percent_of_the_mean_size": 2.4, "mean_absolute_difference_in_changes_between_members_as_percent_of_their_mean_size": null}, "optB88-vdW against rev-vdW-DF2": {"on_each_member's_sign": {"agree": 6, "disagree": 0}, "on_each_pair's_order": {"agree": 4, "disagree": 0, "too_close_to_tell": 11}, "mean_difference": 0.0, "mean_absolute_difference_as_percent_of_the_mean_size": 0.5, "mean_absolute_difference_in_changes_between_members_as_percent_of_their_mean_size": null}, "BEEF-vdW against rev-vdW-DF2": {"on_each_member's_sign": {"agree": 6, "disagree": 0}, "on_each_pair's_order": {"agree": 4, "disagree": 0, "too_close_to_tell": 11}, "mean_difference": 0.035, "mean_absolute_difference_as_percent_of_the_mean_size": 5.5, "mean_absolute_difference_in_changes_between_members_as_percent_of_their_mean_size": null}}}]}